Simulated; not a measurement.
{"formula": "LaScPd2Sn2", "space_group": "P-3m1", "property": "plasma frequency and Fermi velocity", "method": {"name": "r²SCAN", "program": "The DFT code and BoltzTraP2 26.3.1", "known_error": "In our tests on 28 metals, its plasma frequencies missed the measured ones by 13% in the median and were mostly too high, most of all in the magnets Fe and FeSn, at 1.7 and 2.6 times the measured."}, "notes": ["BoltzTraP2 interpolated the bands from 184 irreducible k-points. The sums over the Fermi surface are at 300 K, without spin–orbit coupling. The plasma frequency is Drude's, unscreened. All electrons are taken to have one mean free path λ, which isn't calculated. Correlations that make electrons heavier are left out."], "values": {"plasma_frequency_eV": 3.87, "rms_fermi_velocity_1e5_m_per_s": 6.08, "resistivity_times_mean_free_path_1e-16_ohm_m2": 20.5, "lowest_plasma_frequency_eV": 3.62, "highest_plasma_frequency_eV": 3.99, "resistivity_times_mean_free_path_along_best_axis_1e-16_ohm_m2": 19.9, "resistivity_times_mean_free_path_along_worst_axis_1e-16_ohm_m2": 22.0}, "structure": {"cell": {"a": 4.616, "c": 7.366}, "sites": [["La", "1a", 0, 0, 0], ["Sc", "1b", 0, 0, 0.5], ["Pd", "2d", "1/3", "2/3", 0.3253], ["Sn", "2d", "1/3", "2/3", 0.7174]], "relaxed_in": "r²SCAN", "starting_structure": "a guess, made by putting other elements into a known structure and scaling its cell"}, "ground_state": {"method": "r²SCAN", "program": "dft", "energy_above_hull_meV_per_atom": 0, "magnetic_order": "none"}, "notes_on_the_results": {"notes": ["The plasma frequency is 3.99 eV in the ab plane and 3.62 along c, with a root mean square of 3.87. On their own k-mesh, these sums have 0.35 states per eV and atom at the Fermi level.", "The resistivity times λ is 19.9 × 10⁻¹⁶ Ω m² in the ab plane and 22.0 along c, with a harmonic mean of 20.5."]}, "run_times": {"this_property": ["r²SCAN single point with band energies, 2 runs (6 atoms, 450 k-points): 17 s (bands at 80 k-points) and 25 s (bands at 184 k-points) on 4 vCPUs (AMD EPYC).", "r²SCAN single point with band energies (6 atoms, 450 k-points, bands at 320 k-points): 13 s on 16 vCPUs (AMD EPYC).", "BoltzTraP2, band interpolation and Boltzmann transport, 2 runs (6 atoms, 5 bands): 5 s (184 irreducible k-points) and 6 s (80 irreducible k-points) on 4 vCPUs (AMD EPYC).", "Together these used 7.0 vCPU-minutes."]}}